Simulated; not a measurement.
{"material": "P-4m2 CdZnTe₂(100) [zincblende (110)] on Pnma SnSe(100)", "family": "junctions of semiconductors and insulators", "design": {"substrate": "SnSe", "film": "CdZnTe2", "fit": 1}, "method": "One abrupt interface between two stoichiometric slabs in vacuum, at 0 K, with the film strained to the substrate. Indices are on the axes of each space group's standard setting. Each crystal was relaxed beforehand in r²SCAN+rVV10 in VASP. The learned potential PET-MAD ranked its faces and endings, and with D3 chose the arrangement, and but for magnetic metals and some other magnets set the film's thinning and inner displacements and each slab's far face, which DFT holds as they are. r²SCAN+rVV10 in our DFT code (PAW, 480 eV, dipole correction) relaxed up to 6 Å on each side of the interface, and the same atoms of each slab alone, for up to three pairs of endings. The values are those of the pair with the highest work of separation less the cost of its two cuts, which is the potential's less what the bare slabs gain in DFT. Band edges are those of the unstrained bulk crystals in HSE06, plus any spin–orbit shift from r²SCAN in VASP, lined up by the atoms' potentials in each slab's middle, and followed to the interface along any field there.", "check_against_measurements": {"summary": "The valence offsets were compared with published measurements on 103 pairs, whatever face was measured, and the conduction offsets on 40, many of them derived from measured gaps. They were 0.91 and 0.93 eV off (root mean square). Half of the valence offsets were within 0.38 eV, but 19 missed by over 1 eV, and the worst by 3.9 eV. Sorted afterwards, those with a face that is said to be made neutral by a partly filled plane, or with a warning of a field, did no better than predicting no change, and those with a gap of over 6 eV were about 1.2 eV off. The work and the dipole are unchecked. About a fifth of the library was added after this comparison: most of its magnets, ordered alloys and semimetals, every crystal of over 24 atoms, and those with Pr, Nd or a noble gas.", "properties": {"valence offset": {"bar": "missed, with a mean error in a change of 0.92 eV, against a bar of 0.35 and 1.76 for predicting no change", "least_change_taken_as_resolved": "0.95 eV"}, "conduction offset": {"bar": "missed, with a mean error in a change of 0.70 eV, against a bar of 0.35 and 1.42 for predicting no change", "least_change_taken_as_resolved": "0.95 eV"}}}, "warnings": ["Under this face, CdZnTe₂'s ordered cell has planes with unlike shares of Cd and Zn, where a random alloy's are alike. So its bare levels and the values belong to this ordering and ending, and needn't be the alloy's.", "CdZnTe₂ is a small ordered cell, which stands for a crystal whose mixed atoms are usually disordered. Its gap and band edges may differ from a random one's by a few tenths of an eV.", "Nothing tests how far the two crystals would react in time, or whether this interface could be grown. Other faces, endings or oxygen contents can give very different values."], "substrate": {"formula": "SnSe", "space_group": "Pnma", "lattice_lengths_A": [11.486, 4.112, 4.608], "face": "(100)", "cells_in_the_ending": 1, "outer_planes_before_relaxing": "Sn, Se at 0.3 Å, Se at 2.7 Å", "on_the_relaxed_bare_face": "each element's outermost atom lies at a depth of 0.0 Å for Sn and 0.3 Å for Se", "hse06_gap_eV": 0.98, "r2scan_rvv10_gap_without_spin_orbit_coupling_eV": 0.84, "spin_orbit_coupling_included": true, "bare_ionisation_energy_eV": 4.73, "bare_electron_affinity_eV": 3.74}, "film": {"formula": "CdZnTe2", "space_group": "P-4m2", "lattice_lengths_A": [4.431, 4.431, 6.381], "face": "(100)", "cells_in_the_ending": 1, "outer_planes_before_relaxing": "CdTe, ZnTe at 2.2 Å", "on_the_relaxed_bare_face": "each element's outermost atom lies at a depth of 0.0 Å for Te, 0.7 Å for Cd and 2.3 Å for Zn", "note": "The lattice lengths are the unstrained crystal's, and the bare levels the strained film's.", "hse06_gap_eV": 1.53, "r2scan_rvv10_gap_without_spin_orbit_coupling_eV": 1.36, "spin_orbit_coupling_included": true, "bare_ionisation_energy_eV": 5.28, "bare_electron_affinity_eV": 3.75}, "fit": "2 cells of CdZnTe₂(100) on 3 of SnSe(100), with [010] along [001], in 56.8 Å² and 88 atoms; the film is strained by +4.0% and −3.3% in the plane and +0.6% along its normal", "values": {"valence_offset_eV": -0.21, "conduction_offset_eV": 0.33, "work_of_separation_J_per_m2": 0.29, "shortest_distance_across_A": 3.23, "interface_dipole_eV": 0.34, "alignment": "straddling (type I), with the lower conduction edge in SnSe and the higher valence edge in SnSe"}, "standard_errors": {}, "definitions": {"valence_offset_eV": "The film's valence edge less the substrate's.", "conduction_offset_eV": "The film's conduction edge less the substrate's.", "work_of_separation_J_per_m2": "The energy to part the interface into two relaxed slabs, with the film still strained.", "shortest_distance_across_A": "The shortest distance between an atom of the substrate and one of the film.", "interface_dipole_eV": "How far joining raises the film's levels against the substrate's, from where a common vacuum level puts them."}, "search": ["the learned potential PET-MAD, with D3's dispersion, relaxed 32 placings of 2 pairs of endings, and has a work of separation of 0.28 J/m² for this one", "SnSe ends, before relaxing and in one cell of its face, in Sn, Se at 0.3 Å, Se at 2.7 Å", "CdZnTe₂ ends, before relaxing and in one cell of its face, in CdTe, ZnTe at 2.2 Å", "CdZnTe₂'s indices are on its ordered cell's axes, and its (100) is the (110) face of its parent zincblende"], "other_endings": ["in the same DFT with CdZnTe₂ ending in ZnTe, CdTe at 2.2 Å, which ranks 0.07 J/m² behind: valence offset −0.89 eV, conduction offset −0.35 eV, dipole −0.19 eV and work of separation 0.22 J/m², with a bare ionisation energy of 5.43 eV for CdZnTe₂ and Te–Sn nearest across (its joined cell's furthest atom, of Zn, moved 0.68 Å)"], "bonding": "shortest distance across 3.23 Å (Cd–Sn, the film's atom first); contacts within 1.17 times their covalent radii and 0.7 Å of both atoms' shortest: Cd–Sn 1.8 per nm² at 3.23 Å", "structure": {"cell_A": [[0.0, 4.608, 0.0], [-12.337, 0.0, 0.0], [0.0, 0.0, 57.6]], "symbols": "Sn Se Se Sn Sn Se Se Sn Sn Se Se Sn Sn Se Se Sn Sn Se Se Sn Sn Se Se Sn Sn Se Se Sn Sn Se Se Sn Sn Se Se Sn Sn Se Se Sn Sn Se Se Sn Sn Se Se Sn Zn Te Cd Te Zn Te Cd Te Zn Te Cd Te Zn Te Cd Te Zn Te Cd Te Zn Te Cd Te Zn Te Cd Te Zn Te Cd Te Zn Te Cd Te Zn Te Cd Te", "substrate_atoms": 48, "positions_from_the_learned_potential_A": [[-5.16, 4.13, 6.96], [-7.21, 2.27, 7.27], [-5.16, 4.58, 9.66], [-7.21, 1.81, 9.97], [-5.14, 2.87, 12.73], [-7.2, 0.09, 13.06], [-5.14, 2.39, 15.45], [-7.2, 0.56, 15.79], [-5.14, 4.04, 18.47], [-7.2, 2.22, 18.8], [-5.14, 4.52, 21.19], [-7.2, 1.74, 21.53], [-5.13, 2.78, 24.28], [-7.19, 0.01, 24.65], [-5.17, 2.35, 26.99], [-7.2, 0.57, 27.3], [-1.04, 4.13, 6.96], [-3.1, 2.27, 7.27], [-1.05, 4.58, 9.66], [-3.1, 1.81, 9.97], [-1.03, 2.87, 12.73], [-3.08, 0.09, 13.06], [-1.03, 2.39, 15.45], [-3.08, 0.56, 15.79], [-1.03, 4.04, 18.47], [-3.08, 2.22, 18.8], [-1.03, 4.52, 21.19], [-3.08, 1.74, 21.53], [-1.01, 2.81, 24.32], [-3.09, 0.03, 24.57], [-1.03, 2.35, 27.04], [-3.09, 0.5, 27.3], [-9.27, 4.13, 6.96], [-11.32, 2.27, 7.27], [-9.27, 4.58, 9.66], [-11.33, 1.81, 9.97], [-9.25, 2.87, 12.73], [-11.31, 0.09, 13.06], [-9.25, 2.39, 15.45], [-11.31, 0.56, 15.79], [-9.25, 4.04, 18.47], [-11.31, 2.22, 18.8], [-9.25, 4.52, 21.19], [-11.31, 1.74, 21.53], [-9.26, 2.81, 24.19], [-11.3, 0.03, 24.61], [-9.21, 2.35, 26.86], [-11.27, 0.54, 27.35], [-5.01, 2.2, 49.87], [-6.07, 4.51, 50.64], [-7.6, 4.5, 48.28], [-3.09, 2.2, 48.11], [-4.59, 2.19, 45.94], [-5.98, 4.49, 45.94], [-7.69, 4.49, 43.72], [-3.15, 2.19, 43.71], [-4.59, 2.19, 41.49], [-5.98, 4.49, 41.49], [-7.69, 4.49, 39.26], [-3.15, 2.19, 39.26], [-4.59, 2.19, 37.03], [-5.98, 4.49, 37.03], [-7.62, 4.49, 34.75], [-3.2, 2.19, 34.77], [-4.65, 2.18, 32.53], [-6.05, 4.49, 32.41], [-7.98, 4.52, 30.35], [-3.22, 2.2, 30.33], [-11.18, 2.2, 49.87], [-12.24, 4.51, 50.64], [-1.43, 4.5, 48.28], [-9.26, 2.2, 48.11], [-10.76, 2.19, 45.94], [-12.15, 4.49, 45.94], [-1.52, 4.49, 43.72], [-9.32, 2.19, 43.71], [-10.76, 2.19, 41.49], [-12.15, 4.49, 41.49], [-1.52, 4.49, 39.26], [-9.32, 2.19, 39.26], [-10.76, 2.19, 37.03], [-12.15, 4.49, 37.03], [-1.56, 4.5, 34.83], [-9.25, 2.19, 34.87], [-10.65, 2.19, 32.65], [-12.05, 4.5, 32.69], [-1.82, 4.51, 30.92], [-9.56, 2.22, 30.3]], "relaxed_positions_A": [[-5.16, 4.13, 6.96], [-7.21, 2.27, 7.27], [-5.16, 4.58, 9.66], [-7.21, 1.81, 9.97], [-5.14, 2.87, 12.73], [-7.2, 0.09, 13.06], [-5.14, 2.39, 15.45], [-7.2, 0.56, 15.79], [-5.14, 4.04, 18.47], [-7.2, 2.22, 18.8], [-5.14, 4.52, 21.19], [-7.2, 1.74, 21.53], [-5.14, 2.78, 24.27], [-7.19, 0.0, 24.66], [-5.17, 2.33, 26.98], [-7.22, 0.55, 27.3], [-1.04, 4.13, 6.96], [-3.1, 2.27, 7.27], [-1.05, 4.58, 9.66], [-3.1, 1.81, 9.97], [-1.03, 2.87, 12.73], [-3.08, 0.09, 13.06], [-1.03, 2.39, 15.45], [-3.08, 0.56, 15.79], [-1.03, 4.04, 18.47], [-3.08, 2.22, 18.8], [-1.03, 4.52, 21.19], [-3.08, 1.74, 21.53], [-1.02, 2.79, 24.3], [-3.09, 0.02, 24.56], [-1.02, 2.34, 27.01], [-3.09, 0.48, 27.28], [-9.27, 4.13, 6.96], [-11.32, 2.27, 7.27], [-9.27, 4.58, 9.66], [-11.33, 1.81, 9.97], [-9.25, 2.87, 12.73], [-11.31, 0.09, 13.06], [-9.25, 2.39, 15.45], [-11.31, 0.56, 15.79], [-9.25, 4.04, 18.47], [-11.31, 2.22, 18.8], [-9.25, 4.52, 21.19], [-11.31, 1.74, 21.53], [-9.26, 2.81, 24.17], [-11.3, 0.02, 24.62], [-9.24, 2.34, 26.84], [-11.28, 0.51, 27.33], [-5.0, 2.21, 49.88], [-6.07, 4.51, 50.64], [-7.6, 4.51, 48.28], [-3.08, 2.2, 48.12], [-4.59, 2.2, 45.95], [-5.98, 4.5, 45.95], [-7.69, 4.5, 43.72], [-3.15, 2.19, 43.72], [-4.59, 2.2, 41.49], [-5.98, 4.5, 41.49], [-7.69, 4.5, 39.26], [-3.15, 2.19, 39.26], [-4.59, 2.2, 37.03], [-5.98, 4.5, 37.03], [-7.62, 4.5, 34.75], [-3.19, 2.2, 34.78], [-4.63, 2.19, 32.53], [-6.04, 4.5, 32.42], [-7.99, 4.54, 30.37], [-3.2, 2.22, 30.33], [-11.17, 2.21, 49.88], [-12.24, 4.51, 50.64], [-1.43, 4.51, 48.28], [-9.25, 2.2, 48.12], [-10.76, 2.2, 45.95], [-12.14, 4.5, 45.95], [-1.52, 4.5, 43.72], [-9.32, 2.19, 43.72], [-10.76, 2.2, 41.49], [-12.14, 4.5, 41.49], [-1.52, 4.5, 39.26], [-9.32, 2.19, 39.26], [-10.76, 2.2, 37.03], [-12.14, 4.5, 37.03], [-1.55, 4.5, 34.83], [-9.24, 2.2, 34.87], [-10.64, 2.2, 32.65], [-12.04, 4.51, 32.69], [-1.81, 4.53, 30.94], [-9.57, 2.24, 30.29]], "largest_force_eV_per_A": 0.015}, "run_times": ["structure search with the learned potential PET-MAD and D3 (88 atoms): 142 s on 16 vCPUs (AMD EPYC).", "r²SCAN+rVV10 potentials and edges of a bulk crystal in our DFT code, 2 runs (4 to 8 atoms): 5 to 18 s each on 16 vCPUs (AMD EPYC).", "HSE06 band edges of a bulk crystal in our DFT code, 2 runs (4 to 8 atoms): 8 to 15 s each on 16 vCPUs (AMD EPYC).", "r²SCAN+rVV10 relaxation of a slab in our DFT code, 5 runs (40 to 88 atoms): 28 to 172 s each on 16 vCPUs (AMD EPYC).", "r²SCAN+rVV10 single point of a slab in our DFT code, 5 runs (40 to 88 atoms): 26 to 254 s each on 16 vCPUs (AMD EPYC, Intel Xeon)."]}